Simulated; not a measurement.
{"property": "cleavage with guests", "host": "Cu", "host_structure": "fcc", "plane": "(1 0 0)", "guest": "Ni on Cu sites", "coverage": "3.92 per nm², which is 1 in 4 of the plane's own cells", "series": ["The cleavage of fcc Cu on (1 0 0), with guests on Cu sites, 1 in 4 cells", "The cleavage of fcc Cu on (1 0 0), with Ni on Cu sites"], "definition": "The guests lie in an ordered sheet at the cut. The work of separation is the energy to part the crystal at a cut, per unit area, and so is the sum of the two new faces' energies. The rigid one moves the two sides apart with no atom relaxed, and the traction is its slope with the opening. The relaxed work's change for each guest is the guest's energy on the new face less that in the crystal, which is the segregation energy in Rice and Wang's theory of embrittlement. A negative one weakens the crystal. The number of guests is fixed, as in a fast fracture, and every cell is neutral. The relaxed work takes them from their lowest form in the crystal to their lowest on a face, and the rigid one parts the crystal as it has relaxed around them. The rigid values are those of one cut. The cut one layer further along, or one that leaves the guests on the other half, can be weaker. Other defects of the same atoms in the crystal, such as an interstitial guest beside a vacancy, weren't searched, and may be lower. The z axis is the plane's normal, so a slab's upper face is (1 0 0).", "method": "r²SCAN in VASP 6.6.1 (a patched build), on 32 sites that are 14.3 Å thick, in a cell of 5.05 × 5.05 Å, with about 12.5 Å of vacuum once they're apart. The learned potential PET-MAD ranked the plane's cuts, of which r²SCAN's lowest was taken, and searched the clean faces for a reconstruction in this cell. It then relaxed the guest from the faces' outermost Cu sites, and from each sort of Cu site in the crystal, in 22 relaxations. r²SCAN relaxed the lowest forms, and every value and structure here is DFT's. In the crystal the plane's lattice and the cell's lean were held, and its height relaxed on the coarser mesh, so the traction at no opening isn't quite zero. Moments were tried with the guest in the crystal and on a face. Proposed forms in which a layer peels off, or a whole dense plane of a clean face slides onto other sites, were left out, since in a metastable crystal they begin another phase. The slab's middle, with 8 of its atoms, was held as in the crystal. The rest was relaxed on 36 k-points, and the energy is on 121 k-points, with Methfessel–Paxton smearing of 0.3 eV and, where its faces differ, a dipole correction. A relaxation had that only if the slab has a gap and its two vacuum levels differ by over 1 eV. The closed cell has the same points in the plane, and its cut was opened by lengthening its third vector, with fewer points along that as it opens, which can move the curve's tail by up to 3% of the work. All values are from plane waves to 600 eV and the PAW datasets Cu_GW and Ni_sv_GW. Stresses were corrected for the basis's Pulay stress. The clean cells were run without spin. PBEsol, RPBE and r²SCAN+rVV10 repeated the key energies, and the traction at r²SCAN's peak, as single points on its structures, strained to their own lattices, but for r²SCAN+rVV10, which is on r²SCAN's. The other functionals had the starting moments of r²SCAN's magnetic states, and tried no others. Bader's charges are from critic2. Neighbours are listed out to 3.08 Å, or to 1.22 times the nearest one's distance if that is more, and gaps are those on the k-mesh. There is no spin–orbit coupling, zero-point motion or temperature.", "known_errors": "On the cases calculated so far, the main method missed its check against published measurements, most of them taken from abstracts or at second hand: against solutes' measured enthalpies of segregation to elements' surfaces, the sign was right in 63 of 69. The size was off by 85% (0.33 eV) at the median of 30, and typically 1.7 times the measured one, and the order was right in 87% of the pairs whose measurements differ by over 30%. In a few tests, a finer k-mesh, a thicker slab or single points in a second code, our DFT code, moved a guest's change in the relaxed work by about 0.01 eV, or under 1% of its cell's work. A harder search of 9 random cases moved none by over 0.01 eV. Those forms are included, but a face, or a guest on a site, may have a lower one too. The changes in the rigid work and the traction depend far more on the guest's form, and on how it lies to the cut: with N in AlN, two equally low forms give the first as 0.0 and −1.0 eV. ", "change_in_the_relaxed_work_eV_per_guest": {"r2SCAN": 0.38, "PBEsol": 0.38, "RPBE": 0.35, "r2SCAN+rVV10": 0.39}, "agreement_on_that_change": "The methods agree on the sign. They span 0.04 eV, or 11% of their mean size.", "change_in_the_relaxed_work_percent": {"r2SCAN": 6.9, "PBEsol": 6.6, "RPBE": 8.3, "r2SCAN+rVV10": 6.0}, "change_in_the_rigid_work_eV_per_guest": {"r2SCAN": 0.4, "PBEsol": 0.4, "RPBE": 0.37, "r2SCAN+rVV10": 0.41}, "change_in_the_peak_traction_percent": {"r2SCAN": 7.9, "PBEsol": 7.4, "RPBE": 8.1, "r2SCAN+rVV10": 7.6}, "agreement_on_the_traction's_change": "The methods agree on the sign. They span 0.7 percentage points, or 9% of their mean size.", "relaxed_work_of_separation_J_per_m2": {"with_guests": {"r2SCAN": 3.72, "PBEsol": 3.88, "RPBE": 2.7, "r2SCAN+rVV10": 4.32}, "clean": {"r2SCAN": 3.48, "PBEsol": 3.64, "RPBE": 2.49, "r2SCAN+rVV10": 4.07}}, "peak_traction_GPa": {"with_guests": {"r2SCAN": 25.4, "PBEsol": 26.8, "RPBE": 19.7, "r2SCAN+rVV10": 27.2}, "clean": {"r2SCAN": 23.5, "PBEsol": 24.9, "RPBE": 18.2, "r2SCAN+rVV10": 25.2}}, "cut": {"bonds_broken_in_the_cell": "16 Cu–Cu of 2.53 Å", "outermost_atoms": "4 Cu on both faces", "gap_between_its_atomic_planes_ang": 1.79}, "perfect_crystal_r2SCAN": {"space_group": "Fm-3m (225)", "conventional_cell_to_which_the_indices_refer": {"a_ang": 3.573}, "atoms": [{"element": "Cu", "neighbours_ang": "12 Cu at 2.527", "bader_charge_e": 0.0}]}, "guest_in_the_crystal_r2SCAN": {"distance_from_the_cut's_middle_ang": 0.89, "neighbours_ang": "8 Cu at 2.513, 4 Cu at 2.527", "bader_charge_e": -0.08, "expansion_along_the_normal_ang": -0.02, "starts_on_the_coarser_mesh": [{"start": "one of the search's", "ended": "as the one given"}], "structure": {"cell_ang": [[5.053, 0.0, 0.0], [0.0, 5.053, 0.0], [0.0, 0.0, 14.276]], "atoms_ang": ["Cu 1.259 1.259 0.881", "Cu 2.527 2.527 2.667", "Cu 3.790 3.790 4.458", "Cu 5.053 5.053 6.246", "Cu 6.317 6.317 8.033", "Cu 7.580 7.580 9.825", "Cu 8.848 8.848 11.611", "Cu 1.259 3.795 0.881", "Cu 2.527 5.053 2.671", "Cu 3.790 6.317 4.458", "Cu 5.053 7.580 6.246", "Cu 6.317 8.843 8.033", "Cu 7.580 10.107 9.821", "Cu 8.848 11.365 11.611", "Cu 10.107 12.634 13.384", "Cu 3.795 1.259 0.881", "Cu 5.053 2.527 2.671", "Cu 6.317 3.790 4.458", "Cu 7.580 5.053 6.246", "Cu 8.843 6.317 8.033", "Cu 10.107 7.580 9.821", "Cu 11.365 8.848 11.611", "Cu 12.634 10.107 13.384", "Cu 3.795 3.795 0.881", "Cu 5.053 5.053 2.673", "Cu 6.317 6.317 4.458", "Cu 7.580 7.580 6.246", "Cu 8.843 8.843 8.033", "Cu 10.107 10.107 9.819", "Cu 11.365 11.365 11.611", "Cu 12.634 12.634 13.384", "Ni 10.107 10.107 13.384"]}}, "guest_on_a_face_r2SCAN": {"face": "upper", "height_over_the_host's_outermost_atom_ang": -0.07, "neighbours_ang": "4 Cu at 2.440, 4 Cu at 2.528", "bader_charge_e": -0.09, "work_function_eV": {"upper_face": 4.69, "lower_face": 4.56}, "starts_on_the_coarser_mesh": [{"start": "one of the search's", "ended": "as the one given"}], "structure": {"cell_ang": [[5.053, 0.0, 0.0], [0.0, 5.053, 0.0], [0.0, 0.0, 25.0]], "atoms_ang": ["Cu 1.263 1.263 6.286", "Cu 2.527 2.527 8.020", "Cu 3.790 3.790 9.819", "Cu 5.053 5.054 11.610", "Cu 6.317 6.317 13.397", "Cu 7.580 7.580 15.192", "Cu 8.845 8.845 16.989", "Cu 1.263 3.790 6.286", "Cu 2.527 5.054 8.020", "Cu 3.790 6.317 9.819", "Cu 5.053 7.580 11.610", "Cu 6.317 8.844 13.397", "Cu 7.580 10.107 15.186", "Cu 8.845 11.369 16.989", "Cu 10.107 12.634 18.723", "Cu 3.790 1.263 6.286", "Cu 5.053 2.527 8.020", "Cu 6.317 3.790 9.819", "Cu 7.580 5.054 11.610", "Cu 8.843 6.317 13.397", "Cu 10.107 7.580 15.186", "Cu 11.369 8.845 16.989", "Cu 12.634 10.107 18.723", "Cu 3.790 3.790 6.286", "Cu 5.053 5.054 8.021", "Cu 6.317 6.317 9.819", "Cu 7.580 7.580 11.610", "Cu 8.843 8.844 13.397", "Cu 10.107 10.107 15.188", "Cu 11.369 11.369 16.989", "Cu 12.634 12.634 18.725", "Ni 10.107 10.107 18.652"]}}, "clean_slab_r2SCAN": {"work_function_eV": 4.56, "largest_move_from_the_crystal's_sites_ang": 0.03}, "rigid_opening_with_guests_r2SCAN": {"columns": ["opening_ang", "energy_J_per_m2", "traction_GPa"], "rows": ["0 | 0.0 | 0.99", "0.25 | 0.283 | 19.3", "0.45 | 0.731 | 24.5", "0.57 | 1.031 | 25.4", "0.65 | 1.232 | 24.9", "0.9 | 1.827 | 22.3", "1.4 | 2.718 | 13.6", "2.2 | 3.409 | 5.03", "apart | 3.766 | –"]}, "rigid_opening_clean_r2SCAN": {"columns": ["opening_ang", "energy_J_per_m2", "traction_GPa"], "rows": ["0 | 0.0 | 0.1", "0.25 | 0.249 | 17.7", "0.45 | 0.664 | 22.7", "0.58 | 0.967 | 23.5", "0.65 | 1.13 | 23.3", "0.9 | 1.684 | 20.7", "1.4 | 2.515 | 12.8", "2.2 | 3.167 | 4.8", "apart | 3.513 | –"]}, "run_times": ["r²SCAN relaxation of the crystal, in VASP (1 atoms): 227 s on 16 vCPUs (AMD EPYC).", "a search of cuts and their faces on the learned potential PET-MAD (8 atoms): 60 s on 16 vCPUs (AMD EPYC).", "r²SCAN relaxation of a slab, in VASP (8 atoms): 139 s on 16 vCPUs (AMD EPYC).", "r²SCAN relaxation of a slab, from a shake, in VASP (8 atoms): 301 s on 16 vCPUs (AMD EPYC).", "a search of faces in a wider cell on the learned potential PET-MAD (32 atoms): 388 s on 16 vCPUs (AMD EPYC).", "r²SCAN relaxation of a slab, in VASP, 2 runs (32 atoms): 562 to 767 s each on 32 vCPUs (AMD EPYC).", "r²SCAN relaxation of a slab, from a shake, in VASP (32 atoms): 2,096 s on 32 vCPUs (AMD EPYC).", "a search of a guest's sites on the learned potential PET-MAD (32 atoms): 82 s on 16 vCPUs (Intel Xeon).", "r²SCAN single point of the closed cell, in VASP, 3 runs (32 atoms): 682 to 1,597 s each on 32 vCPUs (AMD EPYC).", "r²SCAN single point of a slab, in VASP, 4 runs (32 atoms): 613 to 4,530 s each on 32 vCPUs (AMD EPYC).", "r²SCAN single point of a partly opened cut, in VASP, 14 runs (32 atoms): 439 to 1,580 s each on 32 vCPUs (AMD EPYC, Intel Xeon).", "PBEsol relaxation of the crystal, in VASP (1 atoms): 38 s on 16 vCPUs (AMD EPYC).", "PBEsol single point of the closed cell, in VASP, 2 runs (32 atoms): 482 to 1,094 s each on 32 vCPUs (AMD EPYC).", "PBEsol single point of a slab, in VASP, 4 runs (32 atoms): 492 to 894 s each on 32 vCPUs (AMD EPYC, Intel Xeon).", "PBEsol single point of a partly opened cut, in VASP, 2 runs (32 atoms): 432 to 1,031 s each on 32 vCPUs (AMD EPYC).", "RPBE relaxation of the crystal, in VASP (1 atoms): 43 s on 16 vCPUs (AMD EPYC).", "RPBE single point of the closed cell, in VASP, 2 runs (32 atoms): 410 to 1,097 s each on 32 vCPUs (AMD EPYC).", "RPBE single point of a slab, in VASP, 4 runs (32 atoms): 596 to 1,365 s each on 32 vCPUs (AMD EPYC, Intel Xeon).", "RPBE single point of a partly opened cut, in VASP, 2 runs (32 atoms): 307 to 569 s each on 32 vCPUs (Intel Xeon).", "r²SCAN+rVV10 single point of the closed cell, in VASP, 2 runs (32 atoms): 829 to 1,438 s each on 32 vCPUs (AMD EPYC).", "r²SCAN+rVV10 single point of a slab, in VASP, 4 runs (32 atoms): 971 to 1,366 s each on 32 vCPUs (AMD EPYC, Intel Xeon).", "r²SCAN+rVV10 single point of a partly opened cut, in VASP, 2 runs (32 atoms): 875 to 972 s each on 32 vCPUs (AMD EPYC, Intel Xeon).", "r²SCAN trial of moments, in VASP, 2 runs (32 atoms): 1,408 to 1,723 s each on 32 vCPUs (AMD EPYC, Intel Xeon).", "r²SCAN relaxation of the crystal with its guest, in VASP (32 atoms): 540 s on 32 vCPUs (AMD EPYC)."]}